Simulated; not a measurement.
{"material": "amorphous Al₅₃Si₄₇ oxynitride with 23% N", "family": "silicate, aluminate and oxynitride glasses", "design": {"Al": 53, "Mg": 0, "Sr": 0, "La": 0, "Y": 0, "Sc": 0, "Ta": 0, "Ti": 0, "nitrogen": 23}, "nominal_atomic_percent": {"Al": 20.73, "Si": 18.39, "O": 46.88, "N": 14.0}, "method": "One small cell of this glass, which a learned potential quenched from the melt. r²SCAN in the DFT code relaxed the atoms without spin, in a cell whose volume the potential had set, and HSE06 was run on the result. A gap lies between a cell's highest filled and lowest empty levels at Γ, so tail and defect states count. The formation energy is from the elements' crystals and O₂ and N₂ molecules, with no correction. The quench is many orders of magnitude faster than any real melt's, and the glass has no hydrogen or pores, so a deposited film may be denser or lighter. This composition may crystallise, unmix or lose nitrogen when it is really melted.", "check_against_measurements": "None of these values has been checked against measurements.", "atoms_in_the_cell": {"Al": 16, "N": 12, "O": 36, "Si": 15}, "shows_crystalline_order": false, "formation_energy_ev_per_atom": -2.507, "r2scan_gap_ev": 3.408, "hse06_gap_ev": 4.374, "relaxation": {"converged": true, "steps": 7, "energy_change_ev": -0.079, "largest_force_left_ev_per_angstrom": 0.019}, "structure_from_the_learned_potential": {"cubic_cell_side_angstrom": 9.898, "positions_angstrom": {"Al": [[1.447, 3.07, 7.321], [0.358, 3.043, 4.33], [1.127, 3.35, 1.243], [2.006, 6.206, 1.024], [9.589, 8.772, 5.69], [8.307, 5.951, 4.85], [4.841, 2.148, 4.468], [1.615, 8.971, 0.81], [7.76, 7.587, 9.098], [6.003, 7.267, 7.04], [2.853, 1.784, 2.476], [6.604, 8.522, 4.544], [6.914, 0.649, 7.756], [2.675, 1.53, 9.139], [2.051, 8.59, 3.486], [5.785, 8.743, 1.342]], "N": [[3.189, 7.844, 4.767], [4.582, 5.24, 3.928], [4.827, 6.038, 6.281], [4.956, 3.206, 5.953], [8.114, 4.256, 9.423], [1.297, 2.321, 5.714], [4.599, 2.849, 2.588], [9.759, 6.979, 5.661], [5.988, 5.318, 1.328], [0.583, 4.697, 7.562], [6.302, 1.234, 3.756], [8.197, 1.299, 8.918]], "O": [[2.302, 7.385, 9.621], [7.117, 4.671, 5.188], [0.832, 4.956, 0.413], [4.761, 7.952, 0.237], [3.28, 1.237, 4.23], [9.666, 9.591, 7.226], [4.087, 8.106, 7.586], [6.967, 2.523, 1.192], [1.076, 9.594, 4.685], [2.509, 2.319, 0.765], [2.916, 9.73, 9.446], [5.375, 9.099, 5.677], [1.022, 1.685, 8.449], [3.173, 2.804, 7.987], [9.584, 2.527, 0.942], [7.412, 1.272, 6.21], [6.917, 8.709, 8.001], [9.24, 6.717, 9.022], [5.421, 3.944, 8.726], [8.89, 2.047, 4.023], [9.762, 4.649, 4.856], [1.496, 2.984, 2.939], [0.21, 9.497, 9.874], [7.138, 7.232, 5.605], [1.528, 7.559, 2.104], [3.21, 5.106, 1.583], [2.289, 0.008, 2.232], [6.027, 7.874, 2.928], [7.299, 7.756, 0.921], [2.915, 0.148, 6.481], [5.32, 1.383, 8.04], [5.386, 0.481, 1.374], [8.202, 9.393, 4.58], [8.098, 6.254, 3.094], [2.254, 5.425, 5.541], [6.559, 6.308, 8.582]], "Si": [[6.489, 4.907, 9.501], [5.534, 4.75, 5.391], [3.839, 8.772, 6.051], [4.825, 2.868, 7.621], [2.044, 0.924, 5.333], [7.752, 1.159, 4.663], [0.688, 5.57, 6.015], [3.627, 6.186, 5.062], [8.216, 2.59, 0.13], [5.935, 1.781, 2.165], [4.589, 4.624, 2.32], [9.586, 5.148, 8.975], [3.593, 8.267, 9.123], [9.689, 0.536, 8.611], [6.903, 6.585, 2.118]]}}, "structure_relaxed_by_dft": {"cubic_cell_side_angstrom": 9.898, "positions_angstrom": {"Al": [[1.437, 3.081, 7.314], [0.337, 3.034, 4.34], [1.137, 3.346, 1.249], [1.995, 6.202, 1.028], [9.581, 8.769, 5.712], [8.315, 5.951, 4.847], [4.841, 2.15, 4.469], [1.603, 8.966, 0.826], [7.765, 7.588, 9.084], [6.018, 7.255, 7.015], [2.845, 1.783, 2.487], [6.61, 8.523, 4.535], [6.91, 0.667, 7.753], [2.686, 1.537, 9.131], [2.038, 8.574, 3.503], [5.795, 8.74, 1.318]], "N": [[3.179, 7.823, 4.773], [4.604, 5.237, 3.924], [4.837, 6.026, 6.286], [4.97, 3.213, 5.941], [8.12, 4.256, 9.42], [1.275, 2.31, 5.722], [4.602, 2.841, 2.584], [9.773, 6.983, 5.661], [5.968, 5.322, 1.313], [0.581, 4.707, 7.558], [6.294, 1.215, 3.757], [8.19, 1.306, 8.931]], "O": [[2.281, 7.408, 9.642], [7.137, 4.666, 5.206], [0.822, 4.952, 0.419], [4.731, 7.955, 0.243], [3.272, 1.238, 4.228], [9.655, 9.6, 7.243], [4.052, 8.098, 7.59], [7.008, 2.553, 1.239], [1.079, 9.598, 4.685], [2.52, 2.309, 0.773], [2.907, 9.735, 9.448], [5.377, 9.049, 5.704], [1.023, 1.701, 8.461], [3.174, 2.817, 7.985], [9.607, 2.512, 0.927], [7.393, 1.322, 6.221], [6.913, 8.712, 7.997], [9.247, 6.723, 9.012], [5.438, 3.946, 8.71], [8.875, 2.045, 4.003], [9.766, 4.647, 4.859], [1.492, 2.981, 2.947], [0.208, 9.504, 9.881], [7.141, 7.227, 5.581], [1.506, 7.553, 2.112], [3.198, 5.104, 1.592], [2.308, 9.892, 2.235], [6.017, 7.874, 2.911], [7.296, 7.743, 0.909], [2.925, 0.152, 6.472], [5.31, 1.395, 8.05], [5.44, 0.492, 1.322], [8.193, 9.409, 4.614], [8.085, 6.242, 3.086], [2.262, 5.397, 5.522], [6.585, 6.303, 8.565]], "Si": [[6.495, 4.91, 9.487], [5.561, 4.752, 5.385], [3.828, 8.758, 6.052], [4.824, 2.875, 7.601], [2.039, 0.926, 5.336], [7.742, 1.172, 4.676], [0.701, 5.573, 5.998], [3.633, 6.169, 5.071], [8.225, 2.599, 0.146], [5.95, 1.779, 2.161], [4.585, 4.623, 2.319], [9.585, 5.153, 8.97], [3.572, 8.274, 9.124], [9.687, 0.549, 8.623], [6.898, 6.579, 2.114]]}}, "run_times": ["a learned potential's quench at 7 K/ps in LAMMPS, 4 melts to a run, 4 runs (399 to 401 atoms): 3,459 to 3,627 s each on 4 vCPUs (Intel Xeon).", "a learned potential's quench of 6 small cells in LAMMPS (79 atoms): 281 s on 4 vCPUs (AMD EPYC).", "r²SCAN relaxation, 6 runs (79 to 82 atoms): 13 to 63 s each on 16 vCPUs (AMD EPYC).", "r²SCAN single point, 6 runs (79 to 82 atoms): 5 to 13 s each on 16 vCPUs (AMD EPYC, Intel Xeon).", "HSE06 single point, 6 runs (79 to 82 atoms): 11 to 34 s each on 16 vCPUs (AMD EPYC, Intel Xeon)."]}